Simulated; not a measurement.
{"material": "P6₃mc CdS(0001)A on Cmm2 V₂MoO₈(010)", "family": "junctions of semiconductors and insulators", "design": {"substrate": "V2MoO8", "film": "CdS", "fit": 1}, "method": "One abrupt interface between two stoichiometric slabs in vacuum, at 0 K, with the film strained to the substrate. Indices are on the axes of each space group's standard setting. Each crystal was relaxed beforehand in r²SCAN+rVV10 in VASP. The learned potential PET-MAD ranked its faces and endings, and with D3 chose the arrangement, and but for magnetic metals and some other magnets set the film's thinning and inner displacements and each slab's far face, which DFT holds as they are. r²SCAN+rVV10 in our DFT code (PAW, 480 eV, dipole correction) relaxed up to 6 Å on each side of the interface, and the same atoms of each slab alone, for up to three pairs of endings. The values are those of the pair with the highest work of separation less the cost of its two cuts, which is the potential's less what the bare slabs gain in DFT. Band edges are those of the unstrained bulk crystals in HSE06, plus any spin–orbit shift from r²SCAN in VASP, lined up by the atoms' potentials in each slab's middle, and followed to the interface along any field there.", "check_against_measurements": {"summary": "The valence offsets were compared with published measurements on 103 pairs, whatever face was measured, and the conduction offsets on 40, many of them derived from measured gaps. They were 0.91 and 0.93 eV off (root mean square). Half of the valence offsets were within 0.38 eV, but 19 missed by over 1 eV, and the worst by 3.9 eV. Sorted afterwards, those with a face that is said to be made neutral by a partly filled plane, or with a warning of a field, did no better than predicting no change, and those with a gap of over 6 eV were about 1.2 eV off. The work and the dipole are unchecked. About a fifth of the library was added after this comparison: most of its magnets, ordered alloys and semimetals, every crystal of over 24 atoms, and those with Pr, Nd or a noble gas.", "properties": {"valence offset": {"bar": "missed, with a mean error in a change of 0.92 eV, against a bar of 0.35 and 1.76 for predicting no change", "least_change_taken_as_resolved": "0.95 eV"}, "conduction offset": {"bar": "missed, with a mean error in a change of 0.70 eV, against a bar of 0.35 and 1.42 for predicting no change", "least_change_taken_as_resolved": "0.95 eV"}}}, "known_limit": "Our DFT code often warns that a k-mesh, which is shifted off Γ, lacks the crystal's symmetry. For 107 bulk crystals with that warning, the HSE06 gaps were within 0.1 eV of VASP's. Its effect on the slabs is untested.", "warnings": ["Nothing tests how far the two crystals would react in time, or whether this interface could be grown. Other faces, endings or oxygen contents can give very different values."], "caution": "Some of these results are doubtful; see the notes after them.", "substrate": {"formula": "V2MoO8", "space_group": "Cmm2", "lattice_lengths_A": [3.654, 19.198, 3.999], "face": "(010)", "cells_in_the_ending": 1, "outer_planes_before_relaxing": "O, VO at 0.4 Å, O at 2.1 Å", "on_the_relaxed_bare_face": "each element's outermost atom lies at a depth of 0.0 Å for O, 1.1 Å for V and 4.6 Å for Mo", "hse06_gap_eV": 1.95, "r2scan_rvv10_gap_without_spin_orbit_coupling_eV": 1.01, "spin_orbit_coupling_included": true, "bare_ionisation_energy_eV": 8.86, "bare_electron_affinity_eV": 6.91}, "film": {"formula": "CdS", "space_group": "P6_3mc", "lattice_lengths_A": [4.149, 4.149, 6.761], "face": "(0001)A", "cells_in_the_ending": 4, "outer_planes_before_relaxing": "Cd₃, S₄ at 0.8 Å", "on_the_relaxed_bare_face": "each element's outermost atom lies at a depth of 0.0 Å for Cd and 0.1 Å for S", "note": "The lattice lengths are the unstrained crystal's, and the bare levels the strained film's.", "hse06_gap_eV": 2.19, "r2scan_rvv10_gap_without_spin_orbit_coupling_eV": 1.59, "spin_orbit_coupling_included": true, "bare_ionisation_energy_eV": 6.03, "bare_electron_affinity_eV": 3.84}, "fit": "4 cells of CdS(0001)A on 4 of V₂MoO₈(010), with [2-1-10] along [001], in 58.5 Å² and 188 atoms; the film is strained by +1.7% and −3.6% in the plane and +0.9% along its normal", "values": {"valence_offset_eV": 1.3, "conduction_offset_eV": 1.55, "work_of_separation_J_per_m2": 0.5, "shortest_distance_across_A": 2.41, "interface_dipole_eV": -1.52, "alignment": "staggered (type II), with the lower conduction edge in V₂MoO₈ and the higher valence edge in CdS"}, "standard_errors": {"valence_offset_eV": 0.2, "conduction_offset_eV": 0.2, "interface_dipole_eV": 0.2}, "definitions": {"valence_offset_eV": "The film's valence edge less the substrate's.", "conduction_offset_eV": "The film's conduction edge less the substrate's.", "work_of_separation_J_per_m2": "The energy to part the interface into two relaxed slabs, with the film still strained.", "shortest_distance_across_A": "The shortest distance between an atom of the substrate and one of the film.", "interface_dipole_eV": "How far joining raises the film's levels against the substrate's, from where a common vacuum level puts them.", "standard_errors": "Rough allowances for tied endings, a field in a slab, charge in r²SCAN's bands or a semimetal's gap on the k-mesh. They aren't statistical, and leave out the method's own error."}, "search": ["the learned potential PET-MAD, with D3's dispersion, relaxed 32 placings of 2 pairs of endings, and has a work of separation of 0.56 J/m² for this one", "V₂MoO₈ ends, before relaxing and in one cell of its face, in O, VO at 0.4 Å, O at 2.1 Å", "CdS(0001)A is made neutral by a partly filled outer plane, and ends, before relaxing and in 4 cells of its face, in Cd₃, S₄ at 0.8 Å"], "other_endings": ["in the same DFT with CdS ending in S, Cd₄ at 2.5 Å, which ranks 0.11 J/m² behind: valence offset +0.14 eV, conduction offset +0.38 eV, dipole −2.07 eV and work of separation 0.51 J/m², with a bare ionisation energy of 6.65 eV for CdS and S–O nearest across (its joined cell's furthest atom, of S, moved 2.50 Å; less sure, for next to no gap in the joined cell, states deep in a bare slab's gap, a rearranged joined cell, a rearranged bare slab and the start of a reaction or of mixing)"], "bonding": "shortest distance across 2.41 Å (Cd–O, the film's atom first); contacts within 1.17 times their covalent radii and 0.7 Å of both atoms' shortest: Cd–O 3.4 per nm² at 2.41–2.42 Å", "structure": {"cell_A": [[0.0, 7.998, 0.0], [-7.308, -3.999, 0.0], [0.0, 0.0, 64.8]], "symbols": "O V O O Mo O O O O V O O V O O Mo O O O O V O O V O O Mo O O O O V O O V O O Mo O O O O V O O V O O Mo O O O O V O O V O O Mo O O O O V O O V O O Mo O O O O V O O V O O Mo O O O O V O O V O O Mo O O O O V O O V O O Mo O O O O V O O V O O Mo O O O O V O O V O O Mo O O O O V O Cd S S S S Cd Cd Cd Cd S S S S Cd Cd Cd Cd S S S S Cd Cd Cd Cd S S S S Cd Cd Cd Cd S S S S Cd Cd Cd Cd S S S S Cd Cd Cd Cd S S S S Cd Cd Cd", "substrate_atoms": 132, "positions_from_the_learned_potential_A": [[-1.95, 3.45, 6.56], [-7.24, -0.22, 6.97], [-3.72, 1.37, 6.73], [-3.66, 3.6, 8.7], [-3.78, 3.91, 10.57], [-3.74, 1.61, 10.57], [-1.88, 3.53, 10.58], [-0.0, 3.6, 12.44], [-3.65, 1.58, 14.16], [-3.65, 3.97, 14.17], [-1.83, 3.65, 14.57], [-3.65, 3.65, 16.15], [-1.83, 3.97, 16.55], [-1.83, 1.58, 16.56], [-1.83, 3.6, 18.28], [-1.83, 3.9, 20.16], [-1.83, 1.6, 20.16], [-3.65, 3.53, 20.16], [-1.83, 3.6, 22.04], [-1.83, 1.58, 23.76], [-1.83, 3.97, 23.77], [-3.65, 3.65, 24.17], [-1.83, 3.65, 25.75], [-0.0, 3.97, 26.15], [-3.65, 1.58, 26.16], [-3.65, 3.6, 27.88], [-3.75, 3.88, 29.73], [-3.61, 1.59, 29.75], [-1.9, 3.59, 29.8], [-0.09, 3.46, 31.61], [-3.71, -0.18, 34.39], [-4.13, 3.63, 33.4], [-3.33, 2.44, 34.11], [-1.95, -0.55, 6.56], [-7.24, 3.78, 6.97], [-3.72, 5.37, 6.73], [-3.66, -0.4, 8.7], [-3.78, -0.09, 10.57], [-3.74, 5.61, 10.57], [-1.88, -0.47, 10.58], [-0.0, 7.6, 12.44], [-3.65, 5.58, 14.16], [-3.65, -0.03, 14.17], [-1.83, -0.35, 14.57], [-3.65, -0.35, 16.15], [-1.83, -0.03, 16.55], [-1.83, 5.58, 16.56], [-1.83, -0.39, 18.28], [-1.83, -0.1, 20.16], [-1.83, 5.6, 20.16], [-3.65, -0.46, 20.16], [-1.83, -0.39, 22.04], [-1.83, 5.58, 23.76], [-1.83, -0.03, 23.77], [-3.65, -0.35, 24.17], [-1.83, -0.35, 25.75], [-0.0, 7.97, 26.15], [-3.65, 5.58, 26.16], [-3.65, -0.39, 27.88], [-3.7, -0.11, 29.76], [-3.77, 5.58, 29.79], [-1.79, -0.53, 29.8], [-7.14, 3.9, 31.64], [-3.28, 5.06, 33.99], [-3.47, -1.22, 33.22], [-1.48, 6.8, 33.41], [-5.6, -0.55, 6.56], [-3.59, -0.22, 6.97], [-0.07, 1.37, 6.73], [-0.0, 3.6, 8.7], [-0.13, 3.91, 10.57], [-0.09, 1.61, 10.57], [-5.54, -0.47, 10.58], [-3.65, -0.39, 12.44], [-7.31, -2.42, 14.16], [-7.31, -0.03, 14.17], [-5.48, -0.35, 14.57], [-7.31, -0.35, 16.15], [-5.48, -0.03, 16.55], [-5.48, -2.42, 16.56], [-5.48, -0.39, 18.28], [-5.48, -0.1, 20.16], [-5.48, -2.4, 20.16], [-7.31, -0.46, 20.16], [-5.48, -0.39, 22.04], [-5.48, -2.42, 23.76], [-5.48, -0.03, 23.77], [-7.31, -0.35, 24.17], [-5.48, -0.35, 25.75], [-3.65, -0.03, 26.15], [-7.31, -2.42, 26.16], [-7.31, -0.39, 27.88], [-0.09, 3.89, 29.75], [-0.05, 1.63, 29.62], [-5.48, -0.39, 29.85], [-3.47, -0.38, 31.67], [-0.53, 1.42, 33.78], [-6.83, -1.16, 33.15], [-5.24, -1.79, 32.9], [-5.6, 3.45, 6.56], [-3.59, 3.78, 6.97], [-0.07, 5.37, 6.73], [-0.0, 7.6, 8.7], [-0.13, 7.91, 10.57], [-0.09, 5.61, 10.57], [-5.54, 3.53, 10.58], [-3.65, 3.6, 12.44], [-7.31, 1.58, 14.16], [-7.31, 3.97, 14.17], [-5.48, 3.65, 14.57], [-7.31, 3.65, 16.15], [-5.48, 3.97, 16.55], [-5.48, 1.58, 16.56], [-5.48, 3.6, 18.28], [-5.48, 3.9, 20.16], [-5.48, 1.6, 20.16], [-7.31, 3.53, 20.16], [-5.48, 3.6, 22.04], [-5.48, 1.58, 23.76], [-5.48, 3.97, 23.77], [-7.31, 3.65, 24.17], [-5.48, 3.65, 25.75], [-3.65, 3.97, 26.15], [-7.31, 1.58, 26.16], [-7.31, 3.6, 27.88], [-0.06, 7.93, 29.66], [-0.04, 5.59, 29.83], [-5.53, 3.43, 29.72], [-3.87, 3.56, 31.7], [-6.81, 0.04, 34.16], [-0.16, 7.81, 33.26], [-5.89, 3.36, 33.97], [-3.82, 3.23, 58.24], [-4.98, 1.27, 57.24], [-4.97, 5.19, 57.24], [-1.34, 7.23, 57.42], [-1.51, 3.23, 57.28], [-6.36, -0.77, 56.58], [-6.44, 3.23, 56.31], [-2.53, 5.42, 56.27], [-2.54, 1.05, 56.27], [-6.36, -0.77, 53.98], [-6.36, 3.23, 53.79], [-2.7, 5.24, 53.78], [-2.7, 1.23, 53.78], [-5.08, 1.23, 52.98], [-5.08, -2.77, 52.98], [-1.42, -0.77, 52.98], [-1.42, 3.23, 52.98], [-5.05, 1.23, 50.45], [-5.05, 5.23, 50.45], [-1.4, 7.23, 50.45], [-1.4, 3.23, 50.45], [-6.33, -0.77, 49.57], [-6.33, 3.23, 49.57], [-2.67, 5.23, 49.57], [-2.67, 1.23, 49.57], [-6.35, -0.77, 47.04], [-6.35, 3.23, 47.04], [-2.7, 5.23, 47.04], [-2.7, 1.23, 47.04], [-5.08, 1.23, 46.16], [-5.08, -2.77, 46.16], [-1.42, -0.77, 46.16], [-1.42, 3.23, 46.16], [-5.05, 1.23, 43.63], [-5.05, 5.23, 43.63], [-1.4, 7.23, 43.63], [-1.4, 3.23, 43.63], [-6.33, -0.77, 42.75], [-6.33, 3.23, 42.75], [-2.67, 5.23, 42.75], [-2.67, 1.23, 42.75], [-6.41, -0.77, 40.27], [-6.36, 3.25, 40.23], [-2.71, 5.23, 40.22], [-2.71, 1.23, 40.24], [-5.1, 1.21, 39.37], [-5.11, -2.71, 39.31], [-1.43, -0.77, 39.33], [-1.45, 3.22, 39.27], [-5.16, 0.99, 36.91], [-5.1, -2.62, 36.82], [-1.36, 7.25, 36.79], [-1.26, 3.18, 36.8], [-6.14, 3.17, 36.48], [-2.68, 5.13, 36.35], [-2.8, 1.33, 36.2]], "relaxed_positions_A": [[-1.95, 3.45, 6.56], [-7.24, -0.22, 6.97], [-3.72, 1.37, 6.73], [-3.66, 3.6, 8.7], [-3.78, 3.91, 10.57], [-3.74, 1.61, 10.57], [-1.88, 3.53, 10.58], [0.0, 3.6, 12.44], [-3.65, 1.58, 14.16], [-3.65, 3.97, 14.17], [-1.83, 3.65, 14.57], [-3.65, 3.65, 16.15], [-1.83, 3.97, 16.55], [-1.83, 1.58, 16.56], [-1.83, 3.6, 18.28], [-1.83, 3.9, 20.16], [-1.83, 1.6, 20.16], [-3.65, 3.53, 20.16], [-1.83, 3.6, 22.04], [-1.83, 1.58, 23.76], [-1.83, 3.97, 23.77], [-3.65, 3.65, 24.17], [-1.83, 3.65, 25.75], [0.0, 3.97, 26.15], [-3.65, 1.58, 26.16], [-3.65, 3.6, 27.88], [-3.72, 3.87, 29.74], [-3.63, 1.58, 29.78], [-1.89, 3.55, 29.81], [-0.1, 3.46, 31.63], [-3.72, -0.18, 34.39], [-4.14, 3.62, 33.41], [-3.33, 2.43, 34.09], [-1.95, -0.55, 6.56], [-7.24, 3.78, 6.97], [-3.72, 5.37, 6.73], [-3.66, -0.4, 8.7], [-3.78, -0.09, 10.57], [-3.74, 5.61, 10.57], [-1.88, -0.47, 10.58], [0.0, 7.6, 12.44], [-3.65, 5.58, 14.16], [-3.65, -0.03, 14.17], [-1.83, -0.35, 14.57], [-3.65, -0.35, 16.15], [-1.83, -0.03, 16.55], [-1.83, 5.58, 16.56], [-1.83, -0.39, 18.28], [-1.83, -0.1, 20.16], [-1.83, 5.6, 20.16], [-3.65, -0.46, 20.16], [-1.83, -0.39, 22.04], [-1.83, 5.58, 23.76], [-1.83, -0.03, 23.77], [-3.65, -0.35, 24.17], [-1.83, -0.35, 25.75], [0.0, 7.97, 26.15], [-3.65, 5.58, 26.16], [-3.65, -0.39, 27.88], [-3.68, -0.12, 29.76], [-3.72, 5.57, 29.79], [-1.79, -0.5, 29.77], [-7.17, 3.83, 31.65], [-3.33, 5.05, 34.03], [-3.47, -1.23, 33.23], [-1.49, 6.75, 33.47], [-5.6, -0.55, 6.56], [-3.59, -0.22, 6.97], [-0.07, 1.37, 6.73], [-0.0, 3.6, 8.7], [-0.13, 3.91, 10.57], [-0.09, 1.61, 10.57], [-5.54, -0.47, 10.58], [-3.65, -0.39, 12.44], [-7.31, -2.42, 14.16], [-7.31, -0.03, 14.17], [-5.48, -0.35, 14.57], [-7.31, -0.35, 16.15], [-5.48, -0.03, 16.55], [-5.48, -2.42, 16.56], [-5.48, -0.39, 18.28], [-5.48, -0.1, 20.16], [-5.48, -2.4, 20.16], [-7.31, -0.46, 20.16], [-5.48, -0.39, 22.04], [-5.48, -2.42, 23.76], [-5.48, -0.03, 23.77], [-7.31, -0.35, 24.17], [-5.48, -0.35, 25.75], [-3.65, -0.03, 26.15], [-7.31, -2.42, 26.16], [-7.31, -0.39, 27.88], [-0.05, 3.88, 29.76], [-0.01, 1.61, 29.66], [-5.48, -0.42, 29.86], [-3.45, -0.42, 31.68], [-0.54, 1.39, 33.78], [-6.84, -1.19, 33.15], [-5.25, -1.81, 32.89], [-5.6, 3.45, 6.56], [-3.59, 3.78, 6.97], [-0.07, 5.37, 6.73], [-0.0, 7.6, 8.7], [-0.13, 7.91, 10.57], [-0.09, 5.61, 10.57], [-5.54, 3.53, 10.58], [-3.65, 3.6, 12.44], [-7.31, 1.58, 14.16], [-7.31, 3.97, 14.17], [-5.48, 3.65, 14.57], [-7.31, 3.65, 16.15], [-5.48, 3.97, 16.55], [-5.48, 1.58, 16.56], [-5.48, 3.6, 18.28], [-5.48, 3.9, 20.16], [-5.48, 1.6, 20.16], [-7.31, 3.53, 20.16], [-5.48, 3.6, 22.04], [-5.48, 1.58, 23.76], [-5.48, 3.97, 23.77], [-7.31, 3.65, 24.17], [-5.48, 3.65, 25.75], [-3.65, 3.97, 26.15], [-7.31, 1.58, 26.16], [-7.31, 3.6, 27.88], [-0.03, 7.91, 29.67], [-0.04, 5.58, 29.83], [-5.52, 3.45, 29.72], [-3.87, 3.58, 31.71], [-6.81, 0.01, 34.18], [-0.17, 7.77, 33.29], [-5.89, 3.35, 34.0], [-3.8, 3.24, 58.27], [-4.96, 1.28, 57.27], [-4.95, 5.19, 57.27], [-1.32, 7.24, 57.45], [-1.49, 3.23, 57.31], [-6.34, -0.77, 56.61], [-6.43, 3.23, 56.34], [-2.51, 5.42, 56.3], [-2.52, 1.05, 56.3], [-6.34, -0.76, 54.01], [-6.34, 3.24, 53.82], [-2.68, 5.24, 53.81], [-2.68, 1.23, 53.81], [-5.06, 1.24, 53.01], [-5.06, -2.76, 53.01], [-1.41, -0.76, 53.01], [-1.41, 3.23, 53.01], [-5.03, 1.24, 50.48], [-5.03, 5.24, 50.48], [-1.38, 7.23, 50.48], [-1.38, 3.24, 50.48], [-6.31, -0.76, 49.6], [-6.31, 3.23, 49.6], [-2.66, 5.23, 49.6], [-2.66, 1.24, 49.6], [-6.34, -0.76, 47.06], [-6.34, 3.23, 47.06], [-2.68, 5.23, 47.06], [-2.68, 1.24, 47.06], [-5.06, 1.24, 46.19], [-5.06, -2.76, 46.19], [-1.41, -0.76, 46.19], [-1.41, 3.23, 46.19], [-5.03, 1.24, 43.66], [-5.03, 5.24, 43.66], [-1.38, 7.23, 43.66], [-1.38, 3.24, 43.66], [-6.31, -0.76, 42.78], [-6.31, 3.23, 42.78], [-2.66, 5.23, 42.78], [-2.66, 1.24, 42.78], [-6.4, -0.78, 40.29], [-6.35, 3.25, 40.24], [-2.7, 5.22, 40.23], [-2.71, 1.23, 40.26], [-5.09, 1.2, 39.39], [-5.09, -2.72, 39.34], [-1.43, -0.76, 39.36], [-1.43, 3.21, 39.3], [-5.19, 0.97, 36.92], [-5.09, -2.61, 36.85], [-1.35, 7.27, 36.8], [-1.31, 3.16, 36.81], [-6.13, 3.19, 36.5], [-2.64, 5.17, 36.34], [-2.84, 1.31, 36.18]], "largest_force_eV_per_A": 0.016}, "notes_on_the_results": {"warnings": ["Alone, the slab of V₂MoO₈ has states deep in its gap, as a face that isn't fully reconstructed does. Its bare levels, the dipole and the work may therefore be far from a real surface's, and so may the line-up where the crystals hardly bond.", "CdS's bare levels, and so the dipole, are those of its partly filled plane, and may be far from a real surface's. So may the line-up, where the crystals hardly bond.", "In r²SCAN's narrower gaps the two crystals' bands overlap, so charge that passes between them may make the offsets too small.", "The joined cell has rearranged, moving an atom of O in V₂MoO₈ by 2.0 Å, and another search could end elsewhere.", "Alone, the slab of V₂MoO₈ has rearranged, moving an atom of O by 2.2 Å. Its bare levels are that slab's, and the work is measured against it."]}, "run_times": ["structure search with the learned potential PET-MAD and D3 (188 atoms): 907 s on 16 vCPUs (AMD EPYC).", "r²SCAN+rVV10 potentials and edges of a bulk crystal in our DFT code, 2 runs (4 to 11 atoms): 5 to 14 s each on 16 vCPUs (Intel Xeon).", "HSE06 band edges of a bulk crystal in our DFT code, 2 runs (4 to 11 atoms): 19 to 23 s each on 16 vCPUs (Intel Xeon).", "r²SCAN+rVV10 relaxation of a slab in our DFT code, 5 runs (56 to 188 atoms): 28 to 1,258 s each on 16 vCPUs (AMD EPYC, Intel Xeon).", "r²SCAN+rVV10 single point of a slab in our DFT code, 2 runs (188 atoms): 324 to 372 s each on 60 vCPUs (Intel Xeon).", "r²SCAN+rVV10 single point of a slab in our DFT code, 3 runs (56 to 132 atoms): 81 to 153 s each on 16 vCPUs (AMD EPYC, Intel Xeon)."]}